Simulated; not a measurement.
{"material": "amorphous Si₉₂Sc₈ oxynitride with 40% N", "family": "silicate, aluminate and oxynitride glasses", "design": {"Al": 0, "Mg": 0, "Sr": 0, "La": 0, "Y": 0, "Sc": 8, "Ta": 0, "Ti": 0, "nitrogen": 40}, "nominal_atomic_percent": {"Si": 34.94, "Sc": 3.04, "O": 37.22, "N": 24.81}, "method": "One small cell of this glass, which a learned potential quenched from the melt. r²SCAN in the DFT code relaxed the atoms without spin, in a cell whose volume the potential had set, and HSE06 was run on the result. A gap lies between a cell's highest filled and lowest empty levels at Γ, so tail and defect states count. The formation energy is from the elements' crystals and O₂ and N₂ molecules, with no correction. The quench is many orders of magnitude faster than any real melt's, and the glass has no hydrogen or pores, so a deposited film may be denser or lighter. This composition may crystallise, unmix or lose nitrogen when it is really melted.", "check_against_measurements": "None of these values has been checked against measurements.", "atoms_in_the_cell": {"N": 20, "O": 29, "Sc": 2, "Si": 28}, "shows_crystalline_order": false, "formation_energy_ev_per_atom": -2.087, "r2scan_gap_ev": 3.976, "hse06_gap_ev": 4.925, "relaxation": {"converged": true, "steps": 6, "energy_change_ev": -0.119, "largest_force_left_ev_per_angstrom": 0.053}, "structure_from_the_learned_potential": {"cubic_cell_side_angstrom": 9.974, "positions_angstrom": {"N": [[6.559, 8.461, 5.473], [4.551, 7.806, 7.646], [1.206, 2.196, 2.174], [3.947, 0.26, 8.708], [8.735, 5.448, 9.19], [7.557, 7.342, 7.468], [8.065, 7.922, 0.392], [1.824, 9.842, 6.807], [5.116, 3.421, 5.325], [6.607, 9.53, 8.301], [2.657, 3.054, 4.01], [0.665, 6.378, 0.396], [2.667, 7.168, 2.303], [2.992, 4.833, 6.477], [9.51, 9.395, 8.49], [6.751, 1.096, 4.421], [7.62, 3.094, 5.525], [6.385, 4.688, 7.641], [5.836, 2.32, 8.019], [3.079, 7.924, 5.194]], "O": [[6.27, 3.701, 0.336], [0.205, 4.55, 3.368], [5.785, 0.976, 0.544], [6.12, 6.348, 9.479], [9.426, 8.524, 5.862], [3.453, 5.537, 4.004], [1.323, 4.297, 8.626], [9.245, 1.018, 6.24], [7.68, 5.528, 1.633], [2.786, 7.599, 9.488], [3.712, 0.953, 2.21], [2.506, 4.524, 1.784], [6.404, 3.488, 2.887], [8.419, 6.326, 4.839], [5.018, 5.715, 1.86], [0.994, 6.622, 4.519], [8.605, 3.09, 1.575], [1.392, 1.065, 9.231], [1.188, 9.035, 0.918], [9.366, 6.968, 2.471], [9.182, 1.522, 3.659], [9.254, 0.73, 0.954], [2.047, 0.29, 4.112], [4.396, 0.161, 5.257], [2.722, 2.366, 7.439], [4.742, 8.659, 0.656], [0.842, 6.62, 7.596], [3.939, 4.12, 9.007], [5.595, 9.235, 2.895]], "Sc": [[6.218, 7.155, 1.246], [2.728, 6.872, 6.997]], "Si": [[0.417, 5.655, 8.82], [7.281, 5.873, 8.446], [2.838, 9.56, 5.363], [3.554, 4.089, 5.073], [4.932, 0.074, 1.6], [0.329, 0.041, 9.905], [8.012, 8.625, 8.852], [6.325, 3.332, 6.644], [0.06, 9.681, 6.851], [7.253, 3.945, 1.569], [3.524, 5.655, 2.274], [2.731, 3.929, 7.889], [5.601, 0.856, 8.845], [8.954, 6.497, 0.854], [2.451, 7.023, 4.006], [5.532, 3.822, 8.901], [8.324, 1.601, 5.037], [4.052, 8.542, 9.078], [5.804, 9.685, 4.513], [1.78, 7.535, 0.85], [8.082, 7.615, 5.779], [1.53, 3.735, 2.838], [9.655, 6.075, 3.76], [6.33, 2.787, 4.318], [9.515, 1.851, 2.095], [6.043, 8.329, 7.149], [2.503, 0.907, 8.058], [2.47, 1.52, 3.151]]}}, "structure_relaxed_by_dft": {"cubic_cell_side_angstrom": 9.974, "positions_angstrom": {"N": [[6.553, 8.465, 5.481], [4.552, 7.775, 7.662], [1.194, 2.209, 2.196], [3.949, 0.247, 8.723], [8.731, 5.477, 9.178], [7.557, 7.354, 7.471], [8.05, 7.927, 0.386], [1.827, 9.863, 6.805], [5.133, 3.439, 5.322], [6.596, 9.523, 8.314], [2.675, 3.059, 4.004], [0.667, 6.367, 0.385], [2.655, 7.157, 2.294], [2.987, 4.809, 6.492], [9.511, 9.386, 8.485], [6.739, 1.099, 4.459], [7.639, 3.115, 5.5], [6.388, 4.681, 7.638], [5.832, 2.318, 8.013], [3.07, 7.939, 5.194]], "O": [[6.281, 3.685, 0.327], [0.212, 4.563, 3.373], [5.787, 0.968, 0.548], [6.097, 6.319, 9.459], [9.417, 8.539, 5.868], [3.42, 5.541, 3.999], [1.337, 4.276, 8.656], [9.238, 1.024, 6.243], [7.689, 5.528, 1.626], [2.764, 7.62, 9.475], [3.708, 0.96, 2.195], [2.486, 4.529, 1.773], [6.432, 3.467, 2.875], [8.425, 6.338, 4.841], [5.016, 5.704, 1.884], [0.991, 6.644, 4.521], [8.626, 3.103, 1.544], [1.399, 1.046, 9.248], [1.156, 9.023, 0.931], [9.378, 6.978, 2.463], [9.142, 1.53, 3.64], [9.253, 0.734, 0.951], [2.052, 0.3, 4.111], [4.388, 0.193, 5.282], [2.76, 2.348, 7.453], [4.755, 8.638, 0.664], [0.867, 6.602, 7.6], [3.947, 4.121, 9.004], [5.573, 9.261, 2.91]], "Sc": [[6.242, 7.117, 1.206], [2.715, 6.847, 6.983]], "Si": [[0.421, 5.639, 8.814], [7.28, 5.87, 8.432], [2.838, 9.571, 5.365], [3.564, 4.087, 5.086], [4.924, 0.064, 1.598], [0.322, 0.03, 9.907], [8.008, 8.624, 8.842], [6.351, 3.331, 6.64], [0.063, 9.695, 6.852], [7.258, 3.951, 1.561], [3.521, 5.65, 2.276], [2.725, 3.905, 7.906], [5.598, 0.859, 8.846], [8.965, 6.505, 0.83], [2.449, 7.035, 3.995], [5.537, 3.816, 8.893], [8.327, 1.6, 5.041], [4.059, 8.529, 9.086], [5.791, 9.697, 4.523], [1.769, 7.532, 0.846], [8.085, 7.623, 5.784], [1.534, 3.747, 2.85], [9.66, 6.094, 3.755], [6.345, 2.801, 4.319], [9.505, 1.859, 2.087], [6.038, 8.318, 7.16], [2.507, 0.895, 8.077], [2.474, 1.528, 3.146]]}}, "run_times": ["a learned potential's quench at 7 K/ps in LAMMPS, 4 melts to a run, 4 runs (400 to 403 atoms): 3,263 to 4,402 s each on 4 vCPUs (AMD EPYC, Intel Xeon).", "a learned potential's quench of 6 small cells in LAMMPS (79 atoms): 326 s on 4 vCPUs (AMD EPYC).", "r²SCAN relaxation, 6 runs (79 to 84 atoms): 19 to 74 s each on 16 vCPUs (Intel Xeon).", "r²SCAN single point, 6 runs (79 to 84 atoms): 7 to 24 s each on 16 vCPUs (Intel Xeon).", "HSE06 single point, 6 runs (79 to 84 atoms): 14 to 44 s each on 16 vCPUs (Intel Xeon)."]}